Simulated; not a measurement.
{"title": "Diffusion of P through Ti₂AlC, as an interstitial", "series": ["Light impurities in Ti₂AlC, between the sites", "P in conducting carbides, between the sites"], "method": "Plane-wave PAW DFT in VASP 6.6.1, in a neutral periodic cell of the ideal crystal, of fixed size, with no spin–orbit coupling. The supercells have no spin, though PBEsol tested the guest's main structures for a moment. The learned potentials PET-OMat-S 1.0 and PET-MAD-S 1.6 proposed structures and shaped the optimiser's steps, and give none of the values. r²SCAN relaxed them with quicker settings: a coarse 2×2×2 k-mesh, a smearing of 0.2 eV, a cutoff of 400 eV, and softer PAW datasets, some with fewer semicore shells. Those also gave the guest's force constants, by central differences with the host held still. Its final energies are single points at 500 eV, with the recommended or harder datasets, on a 5×5×4 mesh in the coarse mesh's density (Harris's energy), extrapolated from a smearing of 0.1 eV to none. For those each structure was given any symmetry that it had within 0.1 Å, and stretched to those datasets' lattice, which was relaxed at 800 eV. r²SCAN+rVV10, PBEsol and RPBE gave single points at those structures on the coarse mesh, stretched to each one's own lattice (for r²SCAN+rVV10 only to first order, by the pressure), and take r²SCAN's correction for the mesh and its force constants. Each relaxed its own gases and elements.", "search": "Between them the potentials found 40 forms and tried 126 paths. r²SCAN's runs on those that could matter numbered 43 for single points, 2 for relaxations and 8 for searches for saddles. Each new saddle that converged was followed down to its ends. Twenty random cases were searched again, harder and from another seed but with the same potentials. They gave no path that was over 0.02 eV (1%) lower. The guest may push out a host atom that stays near, but the crystal has no other defect. In a real film, grain boundaries are often much faster than the lattice.", "definitions": "A migration barrier is the highest saddle of the lowest path found on which the guest can travel without end in those directions, over its lowest form. Directions are on the conventional cell's three axes. The diffusivity is a lone interstitial's, from harmonic transition-state theory for each hop found, summed over the crystal's network of them. It counts only the guest's own vibrations, and leaves out the host's, tunnelling, recrossing, expansion, melting and changes of phase. The theory fails where a barrier is under a few kT, and an error of 0.1 eV is 0.75 decades at 400 °C. The activation energy and D₀ are those of the tangent to ln D against 1/kT. The permeability is the interstitials' steady flux times a film's thickness, with 1 bar of each named gas on one side and no guest on the other. It assumes a dilute solution, surfaces in equilibrium with the gases, and that no compound of the guest forms, so under a reactive gas it's only a coefficient, to be scaled down to the guest's real activity. A relaxation volume is the defect's swelling of the crystal at a fixed shape: the rise in the cell's pressure times its volume, over the bulk modulus for an even scaling of the perfect crystal. A free crystal's can differ much where the crystal is anisotropic or its atoms shift under pressure, and a small one even in sign. The strain energy is roughly what the even swelling would release, and hasn't been taken off.", "known_errors": "We found no sound measurement for this sort of guest and host, so these values are unchecked. In tests, a still finer mesh moved barriers by up to 0.04 eV (3%) in eight cases, harder datasets at 600 eV by up to 0.01 eV (1%) in six, and a self-consistent density by as much in five. The fine mesh's own correction can be 0.2 eV (about 10%), so the path that the coarse one chose may not be quite the lowest. The cell's size wasn't tested. Relaxation volumes come from the coarse mesh, and were up to 12% off for five interstitials, and probably about 20% for copper's vacancy, though one doubtful test gave 50%. A hop that seemed to lie well under the highest had only one single point, which can miss its top.", "host": {"name": "Ti₂AlC", "structure": "layered MAX phase", "space_group": "P6_3/mmc (194)", "r²SCAN lattice constants, Å": [3.057, 3.057, 13.713], "r²SCAN bulk modulus, under a uniform stretch with no relaxation, GPa": 170, "supercell": "128 sites, about 12 Å or more from their images", "formation energy, eV per atom": {"r²SCAN": -0.82, "r²SCAN+rVV10": -0.82, "PBEsol": -0.76, "RPBE": -0.73}, "r²SCAN mean Bader charges, e": {"Ti": 1.42, "Al": -0.82, "C": -2.02}}, "traps": "In r²SCAN, the Al vacancy binds this guest by 3.33 eV. In r²SCAN, the C vacancy binds this guest by 1.75 eV. In r²SCAN, the Ti vacancy binds this guest by 2.82 eV. That vacancy isn't a plain one: when alone a host atom takes another element's site, and with the guest a host atom takes another element's site. With vacancies in equilibrium, r²SCAN has at most about 10^-3 of the guests as interstitials at 400 °C. So a measured diffusivity would be that much lower, unless the guest moves faster with vacancies, which wasn't calculated. Such traps lower the effective diffusivity, but not the steady permeation by interstitials.", "values": {"migration barrier within the (0 0 1) plane, eV": {"static": {"r²SCAN": 0.43, "r²SCAN+rVV10": 0.44, "PBEsol": 0.37, "RPBE": 0.33}, "with zero-point energies": {"r²SCAN": 0.41, "r²SCAN+rVV10": 0.42, "PBEsol": 0.35, "RPBE": 0.31}}, "migration barrier in all three dimensions, eV": {"static": {"r²SCAN": 5.66, "r²SCAN+rVV10": 5.75, "PBEsol": 5.31, "RPBE": 5.02}, "with zero-point energies": {"r²SCAN": 5.65, "r²SCAN+rVV10": 5.75, "PBEsol": 5.3, "RPBE": 5.02}}, "agreement": "r²SCAN, r²SCAN+rVV10, PBEsol and RPBE put the lowest static barrier from 0.33 to 0.44 eV, a spread of 26% of r²SCAN's value.", "diffusivity in the fastest direction": {"direction, in r²SCAN at 400 °C": "within the (0 0 1) plane", "log₁₀ D, with D in m²/s": {"100 °C": {"r²SCAN": -12.0, "r²SCAN+rVV10": -12.1, "PBEsol": -11.1, "RPBE": -10.6}, "400 °C": {"r²SCAN": -9.4, "r²SCAN+rVV10": -9.5, "PBEsol": -8.9, "RPBE": -8.6}, "800 °C": {"r²SCAN": -8.2, "r²SCAN+rVV10": -8.2, "PBEsol": -7.9, "RPBE": -7.7}}, "activation energy at 400 °C, eV": {"r²SCAN": 0.43, "r²SCAN+rVV10": 0.44, "PBEsol": 0.37, "RPBE": 0.33}, "log₁₀ D₀ at 400 °C, with D₀ in m²/s": {"r²SCAN": -6.2, "r²SCAN+rVV10": -6.2, "PBEsol": -6.2, "RPBE": -6.2}}, "diffusivity in the slowest direction": {"direction, in r²SCAN at 400 °C": "along [0 0 1]", "log₁₀ D, with D in m²/s": {"100 °C": {"r²SCAN": -82.2, "r²SCAN+rVV10": -83.5, "PBEsol": -77.5, "RPBE": -73.6}, "400 °C": {"r²SCAN": -48.2, "r²SCAN+rVV10": -48.9, "PBEsol": -45.6, "RPBE": -43.4}, "800 °C": {"r²SCAN": -32.4, "r²SCAN+rVV10": -32.8, "PBEsol": -30.8, "RPBE": -29.4}}, "activation energy at 400 °C, eV": {"r²SCAN": 5.66, "r²SCAN+rVV10": 5.75, "PBEsol": 5.31, "RPBE": 5.02}, "log₁₀ D₀ at 400 °C, with D₀ in m²/s": {"r²SCAN": -5.8, "r²SCAN+rVV10": -5.8, "PBEsol": -5.8, "RPBE": -5.8}}, "log₁₀ of the permeability in the fastest direction, in atoms m⁻¹ s⁻¹": {"under P₂": {"100 °C": {"r²SCAN": 30.9, "r²SCAN+rVV10": 33.9, "PBEsol": 34.9, "RPBE": 25.1}, "400 °C": {"r²SCAN": 25.1, "r²SCAN+rVV10": 26.7, "PBEsol": 27.3, "RPBE": 21.8}, "800 °C": {"r²SCAN": 22.4, "r²SCAN+rVV10": 23.5, "PBEsol": 23.8, "RPBE": 20.4}}, "under PH₃ and H₂": {"100 °C": {"r²SCAN": 24.6, "r²SCAN+rVV10": 27.5, "PBEsol": 27.2, "RPBE": 20.9}, "400 °C": {"r²SCAN": 24.0, "r²SCAN+rVV10": 25.6, "PBEsol": 25.4, "RPBE": 21.9}, "800 °C": {"r²SCAN": 23.9, "r²SCAN+rVV10": 24.9, "PBEsol": 24.8, "RPBE": 22.6}}}}, "the lowest form, in r²SCAN": {"form": "The guest lies 1.76 Å from the nearest site, which is one of Al.", "guest's nearest atoms' distances, Å": {"Al": [2.33, 2.33, 2.33], "Ti": [2.8, 2.8, 2.8, 2.8, 2.8, 2.8]}, "guest's Bader charge, e": -2.49, "guest's Bader volume, Å³": 25.5, "quanta of the guest's vibrations, meV": [25, 42, 42], "relaxation volume, Å³": 2.4, "strain energy of the fixed cell, eV": 0.0, "atoms around the guest (x y z from it, Å)": "Al 1.83 1.44 0.00; Al 0.33 -2.30 0.00; Al -2.16 0.87 0.00; Ti 1.52 -0.86 2.18; Ti -0.01 1.75 2.18; Ti -1.51 -0.89 2.18; Ti 1.52 -0.86 -2.18; Ti -0.01 1.75 -2.18; Ti -1.51 -0.89 -2.18; C 0.00 0.00 -3.38; C 0.00 0.00 3.38"}, "the highest saddle for travel within the (0 0 1) plane, in r²SCAN": {"on a hop in which": "the guest moves 3.06 Å", "form": "The guest is on a site of Al, 0.62 Å from its centre. An atom of Al (2.3 Å from the guest) lies off the sites, or shares one.", "guest's nearest atoms' distances, Å": {"Al": [2.3, 2.69, 2.69], "Ti": [2.54, 2.54]}, "guest's Bader charge, e": -1.98, "guest's Bader volume, Å³": 25.4, "quanta of the guest's vibrations across the path, meV": [28, 39], "relaxation volume, Å³": 3.5, "strain energy of the fixed cell, eV": 0.0, "atoms around the guest (x y z from it, Å)": "Al 1.99 -1.15 0.00; Ti -1.03 0.59 2.25; Ti -1.03 0.59 -2.25; Al -2.66 -0.36 0.00; Al -1.02 2.49 0.00; Ti 2.06 0.60 2.19; Ti 0.52 -2.09 2.19; Ti 2.06 0.60 -2.19; Ti 0.52 -2.09 -2.19; Al -1.14 -3.09 0.00; Al 2.10 2.53 0.00"}, "the highest saddle for travel in all three dimensions, in r²SCAN": {"on a hop in which": "the guest moves 3.14 Å", "form": "The guest lies 1.74 Å from the nearest site, which is one of Ti. Site with no atom of its own within 0.7 Å: C (1.8 Å from the guest). An atom of C (4.0 Å from the guest) lies off the sites, or shares one.", "guest's nearest atoms' distances, Å": {"Ti": [2.18, 2.18, 2.34], "Al": [2.37, 2.67, 2.67]}, "guest's Bader charge, e": -2.14, "guest's Bader volume, Å³": 23.5, "quanta of the guest's vibrations across the path, meV": [39, 63], "relaxation volume, Å³": 14.1, "strain energy of the fixed cell, eV": 0.06, "atoms around the guest (x y z from it, Å)": "Ti -2.02 -0.63 0.50; Ti 2.02 -0.63 0.50; Ti 0.00 2.27 0.58; Al 0.00 -1.59 -1.76; Al -1.61 1.33 -1.66; Al 1.61 1.33 -1.66; Ti 0.00 -1.37 2.88; Ti 0.00 -3.14 0.65; C 1.57 -2.27 1.75; C -1.57 -2.27 1.75"}, "path": {"about": "These hops can be repeated without end, with any steps between forms that differ by under 0.35 Å, which are taken to have no barrier and aren't listed. Energies here are r²SCAN's with the quicker settings, which can be 0.1 eV or more off, over form A, which is the lowest. A form with no energy wasn't fully relaxed in DFT, and its shape may be a learned potential's.", "forms": {"A": {"energy, eV": 0.0, "form": "The guest lies 1.76 Å from the nearest site, which is one of Al.", "guest's nearest atoms' distances, Å": {"Al": [2.33, 2.33, 2.33], "Ti": [2.8, 2.8, 2.8, 2.8, 2.8, 2.8]}}}, "hops": [{"from": "A", "to": "A", "in which": "the guest moves 3.06 Å", "top, eV": 0.44}]}, "run_times": ["a perfect crystal, relaxed in r²SCAN in VASP, 5 runs (1 to 8 atoms): 50 to 968 s each on 32 vCPUs (AMD EPYC).", "a perfect crystal, relaxed in PBEsol in VASP, 4 runs (1 to 8 atoms): 27 to 442 s each on 32 vCPUs (AMD EPYC).", "a perfect crystal, relaxed in RPBE in VASP, 4 runs (1 to 8 atoms): 27 to 431 s each on 32 vCPUs (AMD EPYC, Intel Xeon).", "a perfect crystal, relaxed in r²SCAN+rVV10 in VASP, 4 runs (1 to 8 atoms): 52 to 837 s each on 32 vCPUs (AMD EPYC).", "a reference gas, relaxed in r²SCAN in VASP, with its vibrations, 3 runs (2 to 4 atoms): 186 to 377 s each on 16 vCPUs (AMD EPYC).", "a reference gas, relaxed in PBEsol in VASP, with its vibrations, 3 runs (2 to 4 atoms): 65 to 195 s each on 16 vCPUs (AMD EPYC, Intel Xeon).", "a reference gas, relaxed in RPBE in VASP, with its vibrations, 3 runs (2 to 4 atoms): 90 to 153 s each on 16 vCPUs (AMD EPYC).", "a reference gas, relaxed in r²SCAN+rVV10 in VASP, with its vibrations, 3 runs (2 to 4 atoms): 446 to 859 s each on 16 vCPUs (AMD EPYC).", "single points in r²SCAN and r²SCAN+rVV10 in VASP, with Bader charges by critic2, and r²SCAN's levels on the fine mesh, 6 runs (128 to 129 atoms): 2,441 to 5,285 s each on 32 vCPUs (AMD EPYC, Intel Xeon).", "a PBEsol single point in VASP, on the coarse mesh, 6 runs (128 to 129 atoms): 706 to 1,049 s each on 16 vCPUs (AMD EPYC, Intel Xeon).", "a RPBE single point in VASP, on the coarse mesh, 6 runs (128 to 129 atoms): 913 to 1,043 s each on 16 vCPUs (AMD EPYC, Intel Xeon).", "a search for forms and paths with the learned potential PET-OMat-S 1.0, which only proposes structures (129 atoms): 1,447 s on 8 vCPUs (AMD EPYC).", "a search for forms and paths with the learned potential PET-MAD-S 1.6, which only proposes structures (129 atoms): 1,104 s on 8 vCPUs (AMD EPYC).", "the choice of the next runs, with any further paths from the learned potential PET-OMat-S 1.0, 9 runs: 4 to 544 s each on 4 vCPUs (AMD EPYC, Intel Xeon).", "a r²SCAN single point in VASP, to screen a proposed structure, 43 runs (129 atoms): 538 to 2,137 s each on 16 vCPUs (AMD EPYC, Intel Xeon).", "a r²SCAN relaxation in VASP, with the guest's force constants, 2 runs (129 atoms): 2,266 to 5,547 s each on 32 vCPUs (AMD EPYC).", "a r²SCAN search for a saddle in VASP, with the guest's force constants and a descent to its ends, 7 runs (129 atoms): 2,501 to 12,710 s each on 32 vCPUs (AMD EPYC, Intel Xeon).", "a r²SCAN search for a saddle in VASP, from an elastic band, with the guest's force constants and a descent to its ends (129 atoms): 4,776 s on 32 vCPUs (Intel Xeon).", "PBEsol single points in VASP, with and without spin, 2 runs (129 atoms): 1,640 to 2,180 s each on 16 vCPUs (AMD EPYC, Intel Xeon)."]}